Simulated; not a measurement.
{"formula": "K6Po2O", "space_group": "P-3m1", "property": "band gap", "method": {"name": "HSE06, without phonons or spin–orbit coupling, but for the values that name the coupling", "program": "dft", "known_error": "We have no test against measurement on compounds of Po or At, and in our tests on 56 of Tl, Pb or Bi, HSE06 without spin–orbit coupling missed the measured gap by 0.5 eV on average, and was usually too wide."}, "notes": ["The change that spin–orbit coupling makes to the gap is from HSE06 made self-consistent with it.", "In our tests on 16 gaps under 4 eV, HSE06 with the coupling was 0.2 eV narrower than measured on average, and it can be 1 eV narrower in an ionic crystal.", "The remaining notes are on the crystal's structure and ground state.", "Nearly all the compounds of Po from which the hull is built are copies of like elements' compounds, so a missing competing phase is likelier than usual."], "structure": {"cell": {"a": 7.6, "c": 6.025}, "sites": [["K", "6i", 0.1686, 0.8314, 0.2208], ["Po", "2d", "1/3", "2/3", 0.729], ["O", "1a", 0, 0, 0]], "relaxed_in": "r²SCAN+rVV10", "starting_structure": "a guess, made by putting other elements into another crystal's structure, with its cell estimated from like compounds, by learned potentials and a fit to DFT's volumes"}, "values": {"band_gap_eV": 2.1, "gap_type": "direct", "valence_top_at": "Γ", "conduction_bottom_at": "Γ", "least_direct_gap_eV": 2.1, "band_gap_with_spin_orbit_eV": 1.56, "least_direct_gap_with_spin_orbit_eV": 1.56}, "ground_state": {"method": "r²SCAN+rVV10", "program": "dft", "energy_above_hull_meV_per_atom": 0, "band_gap_eV": 1.6, "band_gap_with_spin_orbit_eV": 1.24, "magnetic_order": "none"}, "run_times": {"this_property": ["HSE06 single point with band energies (9 atoms, 36 k-points, bands at 3 k-points): 28 s on 16 vCPUs (Intel Xeon).", "HSE06 single point (9 atoms, 18 k-points): 15 s on 16 vCPUs (Intel Xeon).", "HSE06+SOC single point (9 atoms, 18 k-points): 2.3 min on 16 vCPUs (Intel Xeon).", "Together these used 48 vCPU-minutes."]}}